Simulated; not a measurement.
{"series": "Diffusion of Sb along grain boundaries of Mo (bcc)", "what_changes": "the boundary", "about": "These values are gathered from the members' own records, and the series may have further members that aren't given here. A pair of members is compared in the methods that have both. The methods disagree on it if two put it in opposite orders, each by more than any stated margin, and it's otherwise too close to tell if one is within that margin. Signs are counted likewise. A percentage is null where the mean size is within the margin. Agreement between methods doesn't show that they're right.", "quantities": [{"quantity": "activation energy in the easiest direction, in eV", "methods_and_checks": ["r²SCAN forms and saddles in the DFT code, from a learned potential's search, with the other methods as single points on those structures, scaled to their own lattices. They're at 0 K, with one defect in a small periodic cell. Each activation energy counts from the lowest state in its own cell, so a boundary that binds the mover can have a higher one than the crystal and still carry more. H, B, C, N and O were made to travel only as interstitials. This sort missed its lab check, of activation energies in metals. Differences between guests in one metal were off by 0.41 eV, or 148% of their measured size. Differences between metals' self-diffusion were off by 0.50 eV, or 54% of their measured size. Most guests' measurements are of the triple product, which includes segregation, and were compared with the route's top over the guest in the perfect crystal. The median of three of our higher-energy boundaries stood for a polycrystal. Each was taken in its easiest direction, though a real polycrystal needs the harder ones too."], "members": [{"member": "Σ3 (112)[1-10] symmetric tilt boundary", "r²SCAN": 3.7, "PBEsol": 3.57, "RPBE": 3.32}, {"member": "Σ5 (310)[001] symmetric tilt boundary", "r²SCAN": 2.83, "PBEsol": 2.7, "RPBE": 2.57}, {"member": "Σ3 (111)[1-10] symmetric tilt boundary", "r²SCAN": 2.04, "PBEsol": 1.77, "RPBE": 1.75}, {"member": "Σ9 (114)[1-10] symmetric tilt boundary", "r²SCAN": 2.43, "PBEsol": 2.37, "RPBE": 2.3}, {"member": "Σ5 (210)[001] symmetric tilt boundary", "note": "For Sb in place of Mo, with one Mo vacancy, at the boundary: in this narrow cell it can travel through its periodic image, by a closed row of displaced atoms or by leaving a part of itself behind, which is no lone defect's route. Such forms, and the hops whose proposed paths do so, were set aside. For Sb as an interstitial, or on a site beside an interstitial Mo atom, at the boundary: in this narrow cell it can travel through its periodic image, by a closed row of displaced atoms or by leaving a part of itself behind, which is no lone defect's route. Such forms, and the hops whose proposed paths do so, were set aside. For Sb as an interstitial, or on a site beside an interstitial Mo atom, at the boundary: at its highest point along [001] the two sides have sheared by 0.4 Å, which one defect couldn't do to a wide boundary, so that barrier may depend on the cell's width.", "r²SCAN": 2.71, "PBEsol": 2.77, "RPBE": 2.59}], "agreement": {"margin": 0.05, "all methods": {"on_each_member's_sign": {"agree": 5, "disagree": 0}, "on_each_pair's_order": {"agree": 9, "disagree": 1}}, "PBEsol against r²SCAN": {"on_each_member's_sign": {"agree": 5, "disagree": 0}, "on_each_pair's_order": {"agree": 9, "disagree": 1}, "mean_difference": -0.106, "mean_absolute_difference_as_percent_of_the_mean_size": 4.7, "mean_absolute_difference_in_changes_between_members_as_percent_of_their_mean_size": 19.6}, "RPBE against r²SCAN": {"on_each_member's_sign": {"agree": 5, "disagree": 0}, "on_each_pair's_order": {"agree": 9, "disagree": 0, "too_close_to_tell": 1}, "mean_difference": -0.236, "mean_absolute_difference_as_percent_of_the_mean_size": 8.6, "mean_absolute_difference_in_changes_between_members_as_percent_of_their_mean_size": 18.3}}}, {"quantity": "segregation energy of the lowest state, in eV (negative where it's bound)", "methods_and_checks": ["r²SCAN forms and saddles in the DFT code, from a learned potential's search, with the other methods as single points on those structures, scaled to their own lattices. They're at 0 K, with one defect in a small periodic cell. Each activation energy counts from the lowest state in its own cell, so a boundary that binds the mover can have a higher one than the crystal and still carry more. H, B, C, N and O were made to travel only as interstitials. This sort missed its lab check, of activation energies in metals. Differences between guests in one metal were off by 0.41 eV, or 148% of their measured size. Differences between metals' self-diffusion were off by 0.50 eV, or 54% of their measured size. Most guests' measurements are of the triple product, which includes segregation, and were compared with the route's top over the guest in the perfect crystal. The median of three of our higher-energy boundaries stood for a polycrystal. Each was taken in its easiest direction, though a real polycrystal needs the harder ones too."], "members": [{"member": "Σ3 (112)[1-10] symmetric tilt boundary", "r²SCAN": -0.32, "PBEsol": -0.3, "RPBE": -0.31}, {"member": "Σ5 (310)[001] symmetric tilt boundary", "r²SCAN": -0.81, "PBEsol": -0.82, "RPBE": -0.83}, {"member": "Σ3 (111)[1-10] symmetric tilt boundary", "r²SCAN": -1.18, "PBEsol": -1.03, "RPBE": -1.09}, {"member": "Σ9 (114)[1-10] symmetric tilt boundary", "r²SCAN": -1.09, "PBEsol": -1.1, "RPBE": -1.1}, {"member": "Σ5 (210)[001] symmetric tilt boundary", "note": "For Sb in place of Mo, with one Mo vacancy, at the boundary: in this narrow cell it can travel through its periodic image, by a closed row of displaced atoms or by leaving a part of itself behind, which is no lone defect's route. Such forms, and the hops whose proposed paths do so, were set aside. For Sb as an interstitial, or on a site beside an interstitial Mo atom, at the boundary: in this narrow cell it can travel through its periodic image, by a closed row of displaced atoms or by leaving a part of itself behind, which is no lone defect's route. Such forms, and the hops whose proposed paths do so, were set aside. For Sb as an interstitial, or on a site beside an interstitial Mo atom, at the boundary: at its highest point along [001] the two sides have sheared by 0.4 Å, which one defect couldn't do to a wide boundary, so that barrier may depend on the cell's width.", "r²SCAN": -0.76, "PBEsol": -0.74, "RPBE": -0.83}], "agreement": {"margin": 0.05, "all methods": {"on_each_member's_sign": {"agree": 5, "disagree": 0}, "on_each_pair's_order": {"agree": 8, "disagree": 1, "too_close_to_tell": 1}}, "PBEsol against r²SCAN": {"on_each_member's_sign": {"agree": 5, "disagree": 0}, "on_each_pair's_order": {"agree": 8, "disagree": 1, "too_close_to_tell": 1}, "mean_difference": 0.034, "mean_absolute_difference_as_percent_of_the_mean_size": 5.0, "mean_absolute_difference_in_changes_between_members_as_percent_of_their_mean_size": 17.1}, "RPBE against r²SCAN": {"on_each_member's_sign": {"agree": 5, "disagree": 0}, "on_each_pair's_order": {"agree": 8, "disagree": 0, "too_close_to_tell": 2}, "mean_difference": 0.0, "mean_absolute_difference_as_percent_of_the_mean_size": 4.8, "mean_absolute_difference_in_changes_between_members_as_percent_of_their_mean_size": 17.1}}}, {"quantity": "activation energy in the easiest direction less the perfect crystal's, in eV", "methods_and_checks": ["r²SCAN forms and saddles in the DFT code, from a learned potential's search, with the other methods as single points on those structures, scaled to their own lattices. They're at 0 K, with one defect in a small periodic cell. Each activation energy counts from the lowest state in its own cell, so a boundary that binds the mover can have a higher one than the crystal and still carry more. H, B, C, N and O were made to travel only as interstitials. This sort missed its lab check, of activation energies in metals. Differences between guests in one metal were off by 0.41 eV, or 148% of their measured size. Differences between metals' self-diffusion were off by 0.50 eV, or 54% of their measured size. Most guests' measurements are of the triple product, which includes segregation, and were compared with the route's top over the guest in the perfect crystal. The median of three of our higher-energy boundaries stood for a polycrystal. Each was taken in its easiest direction, though a real polycrystal needs the harder ones too."], "members": [{"member": "Σ3 (112)[1-10] symmetric tilt boundary", "r²SCAN": -0.48, "PBEsol": -0.45, "RPBE": -0.41}, {"member": "Σ5 (310)[001] symmetric tilt boundary", "r²SCAN": -1.36, "PBEsol": -1.31, "RPBE": -1.16}, {"member": "Σ3 (111)[1-10] symmetric tilt boundary", "r²SCAN": -2.14, "PBEsol": -2.25, "RPBE": -1.99}, {"member": "Σ9 (114)[1-10] symmetric tilt boundary", "r²SCAN": -1.76, "PBEsol": -1.65, "RPBE": -1.44}, {"member": "Σ5 (210)[001] symmetric tilt boundary", "note": "For Sb in place of Mo, with one Mo vacancy, at the boundary: in this narrow cell it can travel through its periodic image, by a closed row of displaced atoms or by leaving a part of itself behind, which is no lone defect's route. Such forms, and the hops whose proposed paths do so, were set aside. For Sb as an interstitial, or on a site beside an interstitial Mo atom, at the boundary: in this narrow cell it can travel through its periodic image, by a closed row of displaced atoms or by leaving a part of itself behind, which is no lone defect's route. Such forms, and the hops whose proposed paths do so, were set aside. For Sb as an interstitial, or on a site beside an interstitial Mo atom, at the boundary: at its highest point along [001] the two sides have sheared by 0.4 Å, which one defect couldn't do to a wide boundary, so that barrier may depend on the cell's width.", "r²SCAN": -1.48, "PBEsol": -1.25, "RPBE": -1.15}], "agreement": {"margin": 0.05, "all methods": {"on_each_member's_sign": {"agree": 5, "disagree": 0}, "on_each_pair's_order": {"agree": 9, "disagree": 1}}, "PBEsol against r²SCAN": {"on_each_member's_sign": {"agree": 5, "disagree": 0}, "on_each_pair's_order": {"agree": 9, "disagree": 1}, "mean_difference": 0.062, "mean_absolute_difference_as_percent_of_the_mean_size": 7.3, "mean_absolute_difference_in_changes_between_members_as_percent_of_their_mean_size": 20.4}, "RPBE against r²SCAN": {"on_each_member's_sign": {"agree": 5, "disagree": 0}, "on_each_pair's_order": {"agree": 9, "disagree": 0, "too_close_to_tell": 1}, "mean_difference": 0.214, "mean_absolute_difference_as_percent_of_the_mean_size": 14.8, "mean_absolute_difference_in_changes_between_members_as_percent_of_their_mean_size": 18.5}}}, {"quantity": "activation energy of that mover's dilute flux in the easiest direction less the perfect crystal's, in eV (with the segregation energy counted)", "methods_and_checks": ["r²SCAN forms and saddles in the DFT code, from a learned potential's search, with the other methods as single points on those structures, scaled to their own lattices. They're at 0 K, with one defect in a small periodic cell. Each activation energy counts from the lowest state in its own cell, so a boundary that binds the mover can have a higher one than the crystal and still carry more. H, B, C, N and O were made to travel only as interstitials. This sort missed its lab check, of activation energies in metals. Differences between guests in one metal were off by 0.41 eV, or 148% of their measured size. Differences between metals' self-diffusion were off by 0.50 eV, or 54% of their measured size. Most guests' measurements are of the triple product, which includes segregation, and were compared with the route's top over the guest in the perfect crystal. The median of three of our higher-energy boundaries stood for a polycrystal. Each was taken in its easiest direction, though a real polycrystal needs the harder ones too."], "members": [{"member": "Σ3 (112)[1-10] symmetric tilt boundary", "r²SCAN": -0.8, "PBEsol": -0.74, "RPBE": -0.72}, {"member": "Σ5 (310)[001] symmetric tilt boundary", "r²SCAN": -2.17, "PBEsol": -2.13, "RPBE": -1.99}, {"member": "Σ3 (111)[1-10] symmetric tilt boundary", "r²SCAN": -3.32, "PBEsol": -3.28, "RPBE": -3.08}, {"member": "Σ9 (114)[1-10] symmetric tilt boundary", "r²SCAN": -2.85, "PBEsol": -2.75, "RPBE": -2.54}, {"member": "Σ5 (210)[001] symmetric tilt boundary", "note": "For Sb in place of Mo, with one Mo vacancy, at the boundary: in this narrow cell it can travel through its periodic image, by a closed row of displaced atoms or by leaving a part of itself behind, which is no lone defect's route. Such forms, and the hops whose proposed paths do so, were set aside. For Sb as an interstitial, or on a site beside an interstitial Mo atom, at the boundary: in this narrow cell it can travel through its periodic image, by a closed row of displaced atoms or by leaving a part of itself behind, which is no lone defect's route. Such forms, and the hops whose proposed paths do so, were set aside. For Sb as an interstitial, or on a site beside an interstitial Mo atom, at the boundary: at its highest point along [001] the two sides have sheared by 0.4 Å, which one defect couldn't do to a wide boundary, so that barrier may depend on the cell's width.", "r²SCAN": -2.24, "PBEsol": -1.99, "RPBE": -1.98}], "agreement": {"margin": 0.05, "all methods": {"on_each_member's_sign": {"agree": 5, "disagree": 0}, "on_each_pair's_order": {"agree": 9, "disagree": 1}}, "PBEsol against r²SCAN": {"on_each_member's_sign": {"agree": 5, "disagree": 0}, "on_each_pair's_order": {"agree": 9, "disagree": 1}, "mean_difference": 0.098, "mean_absolute_difference_as_percent_of_the_mean_size": 4.3, "mean_absolute_difference_in_changes_between_members_as_percent_of_their_mean_size": 8.4}, "RPBE against r²SCAN": {"on_each_member's_sign": {"agree": 5, "disagree": 0}, "on_each_pair's_order": {"agree": 9, "disagree": 0, "too_close_to_tell": 1}, "mean_difference": 0.214, "mean_absolute_difference_as_percent_of_the_mean_size": 9.4, "mean_absolute_difference_in_changes_between_members_as_percent_of_their_mean_size": 9.4}}}]}